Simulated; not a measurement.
{"series": "Wet etching by H₂F₃⁻, with 3 further water molecules: Si–H, with SiH₃ or OSiH₃ on the centre", "what_changes": "the number of OSiH₃ groups on the centre", "about": "These values are gathered from the members' own records, and the series may have further members that aren't given here. A pair of members is compared in the methods that have both. The methods disagree on it if two put it in opposite orders, each by more than any stated margin, and it's otherwise too close to tell if one is within that margin. Signs are counted likewise. A percentage is null where the mean size is within the margin. Agreement between methods doesn't show that they're right.", "quantities": [{"quantity": "the free-energy barrier at 25 °C, in kJ/mol, as the largest rise from the separate reactants, their complex or an intermediate", "methods_and_checks": ["Each cluster is a free molecule, whose name gives the bond that breaks after a dash, or as atoms 1 and 2 of its SMILES, and one step's rate isn't a film's etch rate. The functionals' values are def2-TZVPD single points by PySCF 2.15.1, in SMD water unless another continuum is named, on B3LYP-D4's structures, which a learned potential proposed, and with B3LYP-D4's vibrations. Any CCSD(T) is Psi4 1.11's DLPNO, with MP2's correction to the basis limit and ωB97M-V's solvation. The separate reactants are the cluster alone, and the etchant with its waters, each at 1 mol/L but for water, which is pure. Every method's barrier is along the path whose top is the lowest found by ωB97M-V, though it may start from a minimum beside that path, and every method's highest free energy is on that same path, which needn't be the lowest by the other methods. These calculations missed their check against measurements. ωB97M-V's barriers are 13 kJ/mol (17%) off on average for molecules in water, and order 49 of 53 clearly different pairs rightly, but its differences are about as far off as the measured ones are large. Against films' etch rates it's 27 kJ/mol (30%) off for Si, Ge and their compounds, and 44 (54%) too low for metals' oxides. It orders only 24 of 35 clear pairs of films rightly, and wrongly makes nitride faster than silica in dilute HF, and Ge slower than Si in H₂O₂."], "members": [{"member": "Si(SiH₃)₃–H", "note": "Associative.", "ωB97M-V": 87.3, "PBE0-D3(BJ)": 81.5, "r²SCAN-D4": 73.3, "LC-ωPBE-D3(BJ)": 91.7, "ωB97M-V in C-PCM": 96.8}, {"member": "Si(OSiH₃)₃–H", "note": "Associative. Its record lists a doubt.", "ωB97M-V": 76.6, "LC-ωPBE-D3(BJ)": 87.1, "ωB97M-V in C-PCM": 88.0}]}, {"quantity": "the path's highest free energy above the separate reactants at 25 °C, in kJ/mol", "methods_and_checks": ["Each cluster is a free molecule, whose name gives the bond that breaks after a dash, or as atoms 1 and 2 of its SMILES, and one step's rate isn't a film's etch rate. The functionals' values are def2-TZVPD single points by PySCF 2.15.1, in SMD water unless another continuum is named, on B3LYP-D4's structures, which a learned potential proposed, and with B3LYP-D4's vibrations. Any CCSD(T) is Psi4 1.11's DLPNO, with MP2's correction to the basis limit and ωB97M-V's solvation. The separate reactants are the cluster alone, and the etchant with its waters, each at 1 mol/L but for water, which is pure. Every method's barrier is along the path whose top is the lowest found by ωB97M-V, though it may start from a minimum beside that path, and every method's highest free energy is on that same path, which needn't be the lowest by the other methods. These calculations missed their check against measurements. ωB97M-V's barriers are 13 kJ/mol (17%) off on average for molecules in water, and order 49 of 53 clearly different pairs rightly, but its differences are about as far off as the measured ones are large. Against films' etch rates it's 27 kJ/mol (30%) off for Si, Ge and their compounds, and 44 (54%) too low for metals' oxides. It orders only 24 of 35 clear pairs of films rightly, and wrongly makes nitride faster than silica in dilute HF, and Ge slower than Si in H₂O₂."], "members": [{"member": "Si(SiH₃)₃–H", "ωB97M-V": 87.3, "PBE0-D3(BJ)": 81.5, "r²SCAN-D4": 73.3, "LC-ωPBE-D3(BJ)": 91.7, "ωB97M-V in C-PCM": 96.8}, {"member": "Si(OSiH₃)₃–H", "ωB97M-V": 76.6, "LC-ωPBE-D3(BJ)": 87.1, "ωB97M-V in C-PCM": 88.0}]}]}